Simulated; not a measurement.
{"reaction": "IrCl(CO)2 + N2O → IrOCl(CO)2 + N2", "what": "Oxidation in the gas: N2O gives its O to the metal.", "about": "One reaction of two uncharged molecules in the gas. The first is a precursor for atomic layer or chemical vapour deposition, a fragment of one or the product of its earlier exchanges, and the other a co-reactant, etchant, by-product or radical that it may meet. Such reactions run where doses overlap, and are only analogues of those on a surface. The reaction was listed by rule, so the same pair may react faster in another way, and its molecules may never have been made. Each is taken as a monomer, though some, such as BH3 and many of Al's, dimerise. Formulas show which atoms are joined, and no multiple bonds.", "method": {"program": "PySCF 2.15.1, in Gaussian basis sets with density fitting. Elements beyond Kr have scalar-relativistic core potentials, and lighter ones no relativity.", "search": "The learned potential OrbMol-v2 searched each molecule's shapes, conformers and spins. It sought the path from random guesses with the bonds half made, and by drawing the free molecules together, and followed each saddle down on both sides. Isomers of one complex are taken to interconvert freely.", "structures": "The lowest few forms of each molecule and the lowest path's saddles were relaxed in ωB97X-D3(BJ), in def2-TZVP with def2-SVP on C and H. So were that path's intermediates, and the reactants' complex and the deepest one where the potential binds them by over 34 kJ/mol, in one whole spin. That functional also gave the harmonic vibrations (by finite differences), the dipoles, the Mayer bond orders and the Hirshfeld charges, whose free atoms are spherical, spin-restricted Hartree–Fock ones.", "energies": "Single points on those structures in def2-TZVPD, with no counterpoise correction. ωB97M-V is the main method, and each molecule has the spin that is lowest in it. Open shells are unrestricted, and so is a singlet saddle, pair's complex or molecule with a partly filled d shell, where ωB97X-D3(BJ) finds that lower. Those states were tested for stability only in that functional, from which the others start. The d⁰ molecules of Cr, Ru and Os were tested too, unless a doubt says otherwise, but are taken as open shells only where all four functionals prefer that by 8 kJ/mol or more, since exact exchange favours it. Other singlet molecules are restricted and untested. r²SCAN has no exact exchange, and usually puts barriers too low. Spin–orbit coupling is left out, but for the levels of free O, OH and halogen atoms, which are from separate first-order PBE0 runs in our DFT code.", "CCSD(T)": "On restricted Hartree–Fock orbitals with a frozen core, in def2-TZVPP, plus MP2's change on going to def2-QZVPP. It isn't extrapolated to a complete basis. Transition metals' outer s and p shells, and the d shells of Ga to Br and In to I, are correlated in these valence bases with no counterpoise correction, which overbinds their saddles and complexes (by up to 26 kJ/mol, or 39%, in a few tests in MP2).", "thermal_terms": "Ideal gases at 1 bar, of rigid rotors with unscaled harmonic vibrations, each in one conformer. The entropy of modes under about 100 cm⁻¹ is damped by Grimme's formula. All the methods share these terms.", "rates": "Transition-state theory from the free reactants over each saddle, with Eckart's tunnelling. That is in series with their meeting, as hard spheres 5 Å across, and with the products' parting, by detailed balance with such a meeting (or for a single product, with its falling apart at kT/h). They're forward rates, in the limit of high pressure, with any complex in a steady state. An error of 10 kJ/mol changes one eightfold at 300 °C. The shared entropies' error can be tenfold too, and isn't in the spread."}, "known_errors": ["Against measurements on small molecules, ωB97M-V missed three of our five marks. Its reaction enthalpies are off by 7 kJ/mol on average (8%) in 27 cases with no transition metal, which passed, and by 20 (24%) in 14 with one, which missed. Its 16 rates of abstraction are off threefold on average, which passed. Its 12 other rates are off twentyfold, and their changes between like cases by 106%, which missed. The worst are its only two of transition metals: Ti(NMe2)4 with NH3 is ten million times too slow, for no known reason, and Fe(CO)4 with H2, which changes spin, 20,000 times too fast. Its 20 activation energies are off by 7 kJ/mol (42%), which missed. In that order CCSD(T), which lacks that Ti case, is off by 6%, 16%, elevenfold, eightfold and 21%. Four more cases have no calculated rate. Nearly all the rates are of silanes and germanes, and none is of Mo, W, Ru, Rh or Ir, nor of an exchange between centres, a silylation, an addition to an oxo or a transfer of O.", "In 47 random cases with a rate, most of them small, a separate search from other random starts gave one over ten times higher in 1 (2%), by 300,000 times, and over ten times lower in 2.", "DFT refines only the potential's lowest saddle for a stage, unless that fails. "], "molecules": {"IrCl(CO)2": {"spin": "singlet", "charges_e": ["Ir +0.11"], "dipole_D": 1.59, "symmetry_number": 2}, "N2O": {"spin": "singlet", "reacting_bonds": ["N–O 1.18 Å, order 1.74"], "charges_e": ["N +0.22"], "dipole_D": 0.16, "symmetry_number": 1}, "IrOCl(CO)2": {"spin": "triplet", "other_spins_over_it_kJ_mol": {"singlet": {"ωB97M-V": 20.2, "PW6B95-D3(BJ)": 11.7, "PBE0-D3(BJ)": 4.7, "r²SCAN-D4": -8.5}}, "reacting_bonds": ["Ir–O 1.80 Å, order 1.52"], "charges_e": ["Ir +0.14"], "dipole_D": 1.01, "symmetry_number": 2}, "N2": {"spin": "singlet", "dipole_D": 0.0, "symmetry_number": 2}}, "reaction_enthalpy_at_298_K_kJ_mol": {"ωB97M-V": -91.2, "PW6B95-D3(BJ)": -60.4, "PBE0-D3(BJ)": -38.0, "r²SCAN-D4": -42.9, "CCSD(T)": -78.0, "range": "53.2 kJ/mol, 86% of their mean size", "signs": "agree"}, "of_which_zero_point_kJ_mol": -11.2, "reaction_entropy_at_298_K_J_mol_K": 9.8, "ωB97M-V_reaction_free_energy_at_1_bar_kJ_mol": {"100 °C": -94.8, "200 °C": -96.0, "300 °C": -97.3, "400 °C": -98.8}, "paths": [{"whole_spin": "singlet", "tries": 656, "path": "The lowest found. A lower one may exist.", "stages": [{"saddle_between": "the reactants' complex and the products' complex, by descents in DFT", "imaginary_mode_cm-1": "674i", "enthalpy_over_the_free_reactants_at_298_K_kJ_mol": {"ωB97M-V": 84.7, "PW6B95-D3(BJ)": 97.1, "PBE0-D3(BJ)": 107.6, "r²SCAN-D4": 80.9, "CCSD(T)": 73.2, "range": "34.4 kJ/mol, 39% of their mean size", "signs": "agree"}, "of_which_zero_point_kJ_mol": -6.1, "entropy_at_298_K_J_mol_K": -136.6, "parting": ["N–O 1.66 Å, order 0.48"], "forming": ["Ir–O 1.91 Å, order 0.92"], "charge_on_the_first_reactants_atoms_e": -0.04, "structure_Å": "Ir 0.00 0.00 0.00; C 0.09 -1.50 1.14; O 0.05 -2.40 1.85; C 1.24 0.90 1.08; O 2.05 1.43 1.68; Cl -1.06 -1.19 -1.65; N -1.25 2.15 -3.29; N -0.86 1.66 -2.39; O -0.54 1.67 -0.77"}], "lowest_complexes_found": [{"what": "the products' complex", "enthalpy_over_the_free_reactants_at_298_K_kJ_mol": {"ωB97M-V": -72.7, "PW6B95-D3(BJ)": -50.0, "PBE0-D3(BJ)": -34.9, "r²SCAN-D4": -52.5, "range": "37.8 kJ/mol, 72% of their mean size", "signs": "agree"}, "entropy_at_298_K_J_mol_K": -94.9, "parting": ["N–O 3.70 Å, order 0.00"], "forming": ["Ir–O 1.73 Å, order 1.85"], "other_bonds_between_the_two": ["C–O 3.32 Å, order 0.16", "C–O 3.33 Å, order 0.17"], "charge_on_the_first_reactants_atoms_e": 0.28}, {"what": "the reactants' complex", "enthalpy_over_the_free_reactants_at_298_K_kJ_mol": {"ωB97M-V": -55.4, "PW6B95-D3(BJ)": -42.4, "PBE0-D3(BJ)": -40.3, "r²SCAN-D4": -39.3, "range": "16.1 kJ/mol, 36% of their mean size", "signs": "agree"}, "entropy_at_298_K_J_mol_K": -147.1, "parting": ["N–O 1.20 Å, order 1.45"], "forming": ["Ir–O 2.25 Å, order 0.20"], "charge_on_the_first_reactants_atoms_e": -0.18}]}, {"whole_spin": "triplet", "tries": 684, "path": "The lowest that one search found. A lower one may exist.", "another_search": "Those tries were in two searches, and the other's path is 1.7 powers of ten slower at 300 °C in ωB97M-V.", "stages": [{"imaginary_mode_cm-1": "651i", "enthalpy_over_the_free_reactants_at_298_K_kJ_mol": {"ωB97M-V": 170.9, "PW6B95-D3(BJ)": 193.8, "PBE0-D3(BJ)": 196.7, "r²SCAN-D4": 174.3, "CCSD(T)": 191.6, "range": "25.8 kJ/mol, 14% of their mean size", "signs": "agree"}, "of_which_zero_point_kJ_mol": -8.8, "entropy_at_298_K_J_mol_K": -133.1, "parting": ["N–O 1.59 Å, order 0.68"], "forming": ["Ir–O 2.15 Å, order 0.56"], "other_bonds_between_the_two": ["Ir–N 2.30 Å, order 0.28"], "charge_on_the_first_reactants_atoms_e": 0.2, "spin_on_them": 0.83, "structure_Å": "Ir 0.00 0.00 0.00; C -1.51 0.80 0.72; O -2.46 1.30 1.10; C 1.15 1.30 0.76; O 1.85 2.06 1.23; Cl -1.27 -1.77 -0.72; N 1.80 -0.99 -1.05; N 1.71 -0.46 -2.05; O 0.54 0.62 -1.99"}]}], "rates": {"whole_spin": "singlet", "°C": [100, 200, 300, 400], "log10_rate_constant_cm3_per_molecule_and_s": {"ωB97M-V": [-25.3, -22.7, -20.9, -19.7], "PW6B95-D3(BJ)": [-27.1, -24.1, -22.1, -20.6], "PBE0-D3(BJ)": [-28.5, -25.2, -23.0, -21.5], "r²SCAN-D4": [-24.8, -22.3, -20.6, -19.4], "CCSD(T)": [-23.7, -21.4, -19.9, -18.8], "range": [4.8, 3.8, 3.1, 2.7]}, "ωB97M-V_log10_chance_per_collision": [-15.9, -13.3, -11.6, -10.4], "ωB97M-V_limited_at_300_°C_by": "a saddle", "ωB97M-V_tunnelling_factor_at_the_highest_saddle": [1.4, 1.2, 1.1, 1.1]}, "doubts": ["An open 5d shell has strong spin–orbit coupling, which is left out, and can move these energies by tens of kJ/mol.", "N2O's saddles are easily missed. In 49 such reactions of carbonyls, half as many tries again raised three rates (6%) by two to six powers of ten, so a far faster path may exist.", "Some of these results are doubtful; see the notes after them."], "notes_on_the_results": {"doubts": ["IrOCl(CO)2 is lower as a singlet in r²SCAN-D4 (8 kJ/mol), but every method's values are for the triplet.", "On the potential the singlet saddle's descent towards the products stops in a strained form, about 115 kJ/mol over them. The way between the two wasn't sought, so the barrier may be higher.", "The rate is the singlet path's, which the products in their lowest spins can reach only by a change of spin. That crossing wasn't calculated, and can make it far slower, unless they can first form in that spin at little cost."]}, "run_times": ["search over shapes, conformers and spins, with the learned potential OrbMol-v2, 4 runs (2 to 7 atoms): 12 to 42 s each on 4 vCPUs (AMD EPYC, Intel Xeon).", "ωB97X-D3(BJ) relaxations and vibrations, and single points in four functionals, in PySCF, 2 runs (6 to 7 atoms): 1,696 to 2,446 s each on 16 vCPUs (AMD EPYC).", "ωB97X-D3(BJ) relaxations and vibrations, and single points in four functionals, in PySCF, 2 runs (2 to 3 atoms): 9 to 39 s each on 4 vCPUs (AMD EPYC).", "search for a reaction's path, with the learned potential OrbMol-v2, 6 runs (9 atoms): 286 to 711 s each on 16 vCPUs (AMD EPYC, Intel Xeon).", "ωB97X-D3(BJ) saddle search and vibrations, and single points in four functionals, in PySCF, 3 runs (9 atoms): 3,255 to 4,700 s each on 8 vCPUs (AMD EPYC, Intel Xeon).", "ωB97X-D3(BJ) relaxation of a complex, its vibrations, and single points in four functionals, in PySCF, 2 runs (9 atoms): 921 to 959 s each on 8 vCPUs (AMD EPYC).", "CCSD(T) in a triple-zeta basis, and MP2 in that and a quadruple-zeta one, in PySCF, 2 runs (7 to 9 atoms): 2,239 to 3,663 s each on 16 vCPUs (AMD EPYC).", "CCSD(T) in a triple-zeta basis, and MP2 in that and a quadruple-zeta one, in PySCF, 2 runs (9 atoms): 7,659 to 8,099 s each on 32 vCPUs (AMD EPYC).", "CCSD(T) in a triple-zeta basis, and MP2 in that and a quadruple-zeta one, in PySCF (6 atoms): 553 s on 8 vCPUs (AMD EPYC).", "CCSD(T) in a triple-zeta basis, and MP2 in that and a quadruple-zeta one, in PySCF, 2 runs (2 to 3 atoms): 11 to 19 s each on 4 vCPUs (AMD EPYC)."]}